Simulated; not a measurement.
{"series": "The (110) films of Al3Sc (L12) with both faces ending in Al, with O on the upper face", "what_changes": "the thickness", "about": "These values are gathered from the members' own records, and the series may have further members that aren't given here. A pair of members is compared in the methods that have both. The methods disagree on it if two put it in opposite orders, each by more than any stated margin, and it's otherwise too close to tell if one is within that margin. Signs are counted likewise. A percentage is null where the mean size is within the margin. Agreement between methods doesn't show that they're right.", "quantities": [{"quantity": "the ballistic conductance per area along [001], in 1/(fΩ m²)", "methods_and_checks": ["Plane-wave DFT in VASP, for perfect, free-standing cuts through the crystal, relaxed in r²SCAN, and scaled to each other method's lattice. The cover has one atom in each repeat of the bare film, or 4.2 per nm². It's perfectly ordered, so it changes the bands but scatters nothing. Its atoms lie 4.1 Å apart, in rows that are 5.8 Å apart and run at 0° to [001] and 90° to [1-10]. Sizes are nominal. The ballistic conductance counts the open channels at 300 K, and isn't a resistivity. It hasn't been checked against measurements."], "members": [{"member": "0.72 nm, of Al8Sc2O", "r²SCAN": 0.339, "PBEsol": 0.367, "RPBE": 0.355}, {"member": "1.30 nm, of Al14Sc4O", "r²SCAN": 0.459, "PBEsol": 0.467, "RPBE": 0.453}], "agreement": {"margin": 0.02, "all methods": {"on_each_member's_sign": {"agree": 2, "disagree": 0}, "on_each_pair's_order": {"agree": 1, "disagree": 0}}, "PBEsol against r²SCAN": {"on_each_member's_sign": {"agree": 2, "disagree": 0}, "on_each_pair's_order": {"agree": 1, "disagree": 0}, "mean_difference": 0.018, "mean_absolute_difference_as_percent_of_the_mean_size": 4.5, "mean_absolute_difference_in_changes_between_members_as_percent_of_their_mean_size": 16.7}, "RPBE against r²SCAN": {"on_each_member's_sign": {"agree": 2, "disagree": 0}, "on_each_pair's_order": {"agree": 1, "disagree": 0}, "mean_difference": 0.005, "mean_absolute_difference_as_percent_of_the_mean_size": 2.8, "mean_absolute_difference_in_changes_between_members_as_percent_of_their_mean_size": 18.3}}}, {"quantity": "the ballistic conductance per area along [1-10], in 1/(fΩ m²)", "methods_and_checks": ["Plane-wave DFT in VASP, for perfect, free-standing cuts through the crystal, relaxed in r²SCAN, and scaled to each other method's lattice. The cover has one atom in each repeat of the bare film, or 4.2 per nm². It's perfectly ordered, so it changes the bands but scatters nothing. Its atoms lie 4.1 Å apart, in rows that are 5.8 Å apart and run at 0° to [001] and 90° to [1-10]. Sizes are nominal. The ballistic conductance counts the open channels at 300 K, and isn't a resistivity. It hasn't been checked against measurements."], "members": [{"member": "0.72 nm, of Al8Sc2O", "r²SCAN": 0.279, "PBEsol": 0.285, "RPBE": 0.284}, {"member": "1.30 nm, of Al14Sc4O", "r²SCAN": 0.349, "PBEsol": 0.364, "RPBE": 0.35}], "agreement": {"margin": 0.02, "all methods": {"on_each_member's_sign": {"agree": 2, "disagree": 0}, "on_each_pair's_order": {"agree": 1, "disagree": 0}}, "PBEsol against r²SCAN": {"on_each_member's_sign": {"agree": 2, "disagree": 0}, "on_each_pair's_order": {"agree": 1, "disagree": 0}, "mean_difference": 0.0105, "mean_absolute_difference_as_percent_of_the_mean_size": 3.3, "mean_absolute_difference_in_changes_between_members_as_percent_of_their_mean_size": 12.9}, "RPBE against r²SCAN": {"on_each_member's_sign": {"agree": 2, "disagree": 0}, "on_each_pair's_order": {"agree": 1, "disagree": 0}, "mean_difference": 0.003, "mean_absolute_difference_as_percent_of_the_mean_size": 1.0, "mean_absolute_difference_in_changes_between_members_as_percent_of_their_mean_size": 5.7}}}, {"quantity": "the adsorption energy over half a molecule, in eV", "methods_and_checks": ["Plane-wave DFT in VASP, for perfect, free-standing cuts through the crystal, relaxed in r²SCAN, and scaled to each other method's lattice. The cover has one atom in each repeat of the bare film, or 4.2 per nm². It's perfectly ordered, so it changes the bands but scatters nothing. Its atoms lie 4.1 Å apart, in rows that are 5.8 Å apart and run at 0° to [001] and 90° to [1-10]. Sizes are nominal. The ballistic conductance counts the open channels at 300 K, and isn't a resistivity. It hasn't been checked against measurements."], "members": [{"member": "0.72 nm, of Al8Sc2O", "r²SCAN": -4.58, "PBEsol": -4.33, "RPBE": -4.01}, {"member": "1.30 nm, of Al14Sc4O", "r²SCAN": -4.4, "PBEsol": -4.15, "RPBE": -3.84}], "agreement": {"margin": 0.03, "all methods": {"on_each_member's_sign": {"agree": 2, "disagree": 0}, "on_each_pair's_order": {"agree": 1, "disagree": 0}}, "PBEsol against r²SCAN": {"on_each_member's_sign": {"agree": 2, "disagree": 0}, "on_each_pair's_order": {"agree": 1, "disagree": 0}, "mean_difference": 0.25, "mean_absolute_difference_as_percent_of_the_mean_size": 5.6, "mean_absolute_difference_in_changes_between_members_as_percent_of_their_mean_size": 0.0}, "RPBE against r²SCAN": {"on_each_member's_sign": {"agree": 2, "disagree": 0}, "on_each_pair's_order": {"agree": 1, "disagree": 0}, "mean_difference": 0.565, "mean_absolute_difference_as_percent_of_the_mean_size": 12.6, "mean_absolute_difference_in_changes_between_members_as_percent_of_their_mean_size": 5.6}}}]}